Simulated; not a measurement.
{"series": "Clusters of 3 Sn atoms", "what_changes": "the substrate", "about": "These values are gathered from the members' own records, and the series may have further members that aren't given here. A pair of members is compared in the methods that have both. The methods disagree on it if two put it in opposite orders, each by more than any stated margin, and it's otherwise too close to tell if one is within that margin. Signs are counted likewise. A percentage is null where the mean size is within the margin. Agreement between methods doesn't show that they're right.", "quantities": [{"quantity": "heaped less flat, for the whole cluster (positive if flat is lower), in eV", "methods_and_checks": ["Slab DFT in our DFT code, on the lowest flat and heaped clusters that a search with learned potentials and DFT found. Each semilocal method relaxed those, and any hybrid's or VASP's values are single points. A positive binding is a gain. One that breaks or much stretches a bond of the slab counts as reacted, and is used only where no other was found, or where most clusters react. A cluster is heaped if an atom sits on top of others, or stands over 1.2 Å above one and clearly further from the slab, so an upright one counts. Any other is called flat, and can be tilted, puckered or even three-dimensional. Either may be a saddle. This method missed our own marks against measurements. In r²SCAN+rVV10, dimers' binding on metals had a median error of 47% (0.09 eV; always guessing the measured median gives 34%), too strong in 6 of 14, with the right sign in 10 of 11 changes over 0.1 eV. Lone atoms' binding, nearly all on metals, had a median error of 26% (0.53 eV; always guessing the measured median gives 15%), too strong in 21 of 26, with the right sign in 48 of 62 changes over 0.1 eV. Whether the flat cluster of six is the lower gave the observed wetting in 50 of 59 pairs, and wrongly said 'wets' in 9 and 'does not wet' in 0, while guessing that metals alone are wetted gets 50. No nitride, silica or passivated face was among these. The search can miss a form's lowest cluster, and the slab, its mesh or a sheet's cell can be too small. A search of twice the effort from another seed, on 25 random pairs whose surface mostly stays intact, ended over 0.1 eV lower for 8 of 129 structures and as much higher for 1 (by at most 1.2 eV, or 11% of that one's binding against free atoms). It found 6 forms that the first hadn't, and missed 3. With a denser mesh (and a metal one layer thicker) or a wider sheet, the binding per atom of 12 clusters of four against free atoms moved by at most 0.09 eV (2%). Heaped less flat moved by at most 0.11 eV (10% of its mean size), but for one case whose new search missed the lowest heap, by 2.0 eV."], "members": [{"member": "4H-SiC(0001), with one H on each top Si atom", "note": "Its own record lists doubts.", "r²SCAN+rVV10": 0.02, "PBEsol": -0.04, "rev-vdW-DF2": 0.02}, {"member": "Ag(111)", "note": "Its own record lists doubts.", "r²SCAN+rVV10": 1.23, "RPBE": 0.88, "PBEsol": 1.19}, {"member": "Co(0001)", "RPBE": 1.46, "r²SCAN+rVV10": 1.73}, {"member": "Cu(111)", "note": "Its own record lists doubts.", "r²SCAN+rVV10": 1.39, "RPBE": 1.06, "PBEsol": 1.38}, {"member": "Ir(111)", "note": "Its own record lists doubts.", "r²SCAN+rVV10": 2.55, "RPBE": 2.17, "PBEsol": 2.44}, {"member": "Mo(110), with half a layer of O in threefold hollows (2×1)", "note": "Its own record lists doubts.", "r²SCAN+rVV10": 0.84, "RPBE": 0.52, "PBEsol": 0.8}, {"member": "Pt(111)", "note": "Its own record lists doubts.", "r²SCAN+rVV10": 2.87, "RPBE": 2.46, "PBEsol": 2.73}, {"member": "Rh(111)", "note": "Its own record lists doubts.", "PBEsol": 2.39, "r²SCAN+rVV10": 2.44, "RPBE": 2.07}, {"member": "Ru(0001), with a full layer of H in fcc hollows", "note": "Its own record lists doubts.", "r²SCAN+rVV10": 1.73}, {"member": "Si(100)-(2×1), with one H on each dimer atom", "note": "A reacted structure lies 1.1 eV lower in r²SCAN+rVV10. Its own record lists doubts.", "r²SCAN+rVV10": -0.42, "PBEsol": -0.74, "rev-vdW-DF2": -0.5}, {"member": "Si(111), with one CH₃ on each top Si atom", "note": "A cluster on top may be only metastable, and bindings can't be compared between metals here. Its own record lists doubts.", "r²SCAN+rVV10": 0.02, "PBEsol": -0.01, "rev-vdW-DF2": 0.01}, {"member": "Si(111), with one H on each top Si atom", "note": "A reacted structure lies 1.0 eV lower in r²SCAN+rVV10. In PBEsol its lone adatom is another, from a wider search. Its own record lists doubts.", "r²SCAN+rVV10": -0.25, "rev-vdW-DF2": -0.39}, {"member": "TiN(111), with a full layer of F in the places of the next N", "note": "Its own record lists doubts.", "r²SCAN+rVV10": 0.08, "RPBE": 0.0, "PBEsol": 0.01}, {"member": "TiN(111), with a full layer of NH in the places of the next N", "note": "Its own record lists doubts.", "r²SCAN+rVV10": 0.17, "RPBE": 0.0, "PBEsol": 0.07}, {"member": "TiN(111), with a full layer of O in the places of the next N", "note": "Its own record lists doubts.", "r²SCAN+rVV10": 1.07, "RPBE": 0.64, "PBEsol": 0.96}, {"member": "W(110), with half a layer of O in threefold hollows (2×1)", "note": "Its own record lists doubts.", "r²SCAN+rVV10": 0.86, "RPBE": 0.56, "PBEsol": 0.83}, {"member": "a free monolayer of MoS₂, with one top S in 16 missing", "note": "Its flat form's atoms differ in height by 1.8 Å, so that form isn't a level layer. Its own record lists doubts.", "r²SCAN+rVV10": 0.28, "PBEsol": 0.42, "rev-vdW-DF2": 0.36}, {"member": "bare AlN(10-10)", "note": "Its own record lists doubts.", "r²SCAN+rVV10": 1.25, "PBEsol": 1.21, "rev-vdW-DF2": 1.21}, {"member": "bare C54-TiSi₂(001)", "note": "Its own record lists doubts.", "r²SCAN+rVV10": 2.5, "RPBE": 1.88, "PBEsol": 2.33}, {"member": "bare CoSi₂(111), ending in a Si–Co–Si trilayer", "r²SCAN+rVV10": 1.6, "RPBE": 1.33}, {"member": "bare GaAs(110)", "note": "Its flat form's atoms differ in height by 1.2 Å, so that form isn't a level layer. Its own record lists doubts.", "r²SCAN+rVV10": 0.95, "PBEsol": 0.85, "rev-vdW-DF2": 0.83}, {"member": "bare GaN(10-10)", "note": "Its own record lists doubts.", "r²SCAN+rVV10": 1.39, "PBEsol": 1.25, "rev-vdW-DF2": 1.37}, {"member": "bare Ge(100), with buckled dimers (p(2×2))", "note": "Its flat form's atoms differ in height by 0.8 Å, so that form isn't a level layer. Its own record lists doubts.", "r²SCAN+rVV10": 1.8, "PBEsol": 1.68, "rev-vdW-DF2": 1.58}, {"member": "bare NiAl(110)", "r²SCAN+rVV10": 1.44, "RPBE": 1.23}, {"member": "bare RuAl(110)", "note": "Its own record lists doubts.", "PBEsol": 1.9, "r²SCAN+rVV10": 1.91, "RPBE": 1.57}, {"member": "bare RuO₂(110)", "note": "Its own record lists doubts.", "PBEsol": 1.89, "r²SCAN+rVV10": 2.23, "RPBE": 1.33}, {"member": "bare Si(100), with buckled dimers (p(2×2))", "note": "In rev-vdW-DF2 its lone adatom is another, from a wider search. Its own record lists doubts.", "r²SCAN+rVV10": 2.21, "PBEsol": 1.83, "rev-vdW-DF2": 1.8}, {"member": "bare TiC(100)", "note": "Its own record lists doubts.", "r²SCAN+rVV10": 2.06, "RPBE": 1.71, "PBEsol": 1.99}, {"member": "bare WC(0001), ending in W", "note": "Its own record lists doubts.", "r²SCAN+rVV10": 2.39, "RPBE": 1.99, "PBEsol": 2.39}, {"member": "bare ZrN(100)", "note": "Its own record lists doubts.", "r²SCAN+rVV10": 0.56, "PBEsol": 0.59}, {"member": "bare tetragonal W₂N(001), of the β-Mo₂N type", "note": "Its heaped form is an upright chain, and not a compact mound. Its own record lists doubts.", "PBEsol": 6.0, "r²SCAN+rVV10": 6.13, "RPBE": 4.78}, {"member": "bare wurtzite ZnO(10-10)", "note": "Its own record lists doubts.", "r²SCAN+rVV10": 1.43, "PBEsol": 1.44, "rev-vdW-DF2": 1.48}, {"member": "bare α-Al₂O₃(0001)", "note": "Its own record lists doubts.", "r²SCAN+rVV10": 1.2, "PBEsol": 1.1, "rev-vdW-DF2": 1.16}, {"member": "bare β-Si₃N₄(0001)", "note": "Its own record lists doubts.", "r²SCAN+rVV10": 2.89}, {"member": "bare θ-TaN(0001), ending in Ta", "note": "Its heaped form is an upright chain, and not a compact mound. Its own record lists doubts.", "PBEsol": 6.04}, {"member": "graphene", "note": "Its own record lists doubts.", "r²SCAN+rVV10": 0.09, "PBEsol": 0.02, "rev-vdW-DF2": 0.1}, {"member": "hydroxylated α-Al₂O₃(0001), with 15.3 bridging OH per nm²", "note": "Its flat form's atoms differ in height by 1.0 Å, so that form isn't a level layer. Its own record lists doubts.", "r²SCAN+rVV10": 0.09, "PBEsol": -0.03, "rev-vdW-DF2": -0.1}, {"member": "monolayer 1T-HfS₂", "note": "Its own record lists doubts.", "PBEsol": 0.65, "rev-vdW-DF2": 0.56}, {"member": "monolayer 1T-PtSe₂", "note": "Its own record lists doubts.", "r²SCAN+rVV10": 0.4, "PBEsol": 0.17, "rev-vdW-DF2": 0.25}, {"member": "monolayer 1T-SnS₂", "note": "Its own record lists doubts.", "r²SCAN+rVV10": 0.78, "PBEsol": 0.82, "rev-vdW-DF2": 0.98}, {"member": "monolayer MoSe₂", "note": "Its own record lists doubts.", "r²SCAN+rVV10": 0.31, "PBEsol": 0.14, "rev-vdW-DF2": 0.17}, {"member": "monolayer MoS₂", "note": "Its own record lists doubts.", "r²SCAN+rVV10": 0.47, "PBEsol": 0.3, "rev-vdW-DF2": 0.33}, {"member": "monolayer MoTe₂", "note": "In PBEsol its lone adatom is another, from a wider search. Its own record lists doubts.", "r²SCAN+rVV10": 0.34, "PBEsol": 0.2, "rev-vdW-DF2": 0.21}, {"member": "monolayer WSe₂", "note": "Its own record lists doubts.", "r²SCAN+rVV10": 0.19, "PBEsol": 0.04, "rev-vdW-DF2": 0.05}, {"member": "monolayer WS₂", "note": "Its own record lists doubts.", "r²SCAN+rVV10": 0.32, "PBEsol": 0.18, "rev-vdW-DF2": 0.18}, {"member": "monolayer h-BN", "note": "Its own record lists doubts.", "r²SCAN+rVV10": 0.1, "PBEsol": 0.03, "rev-vdW-DF2": 0.1}, {"member": "α-cristobalite SiO₂(101) with 2.4 OSiMe₃ and 2.4 OH per nm²", "note": "Its flat form's atoms differ in height by 1.6 Å, so that form isn't a level layer. Its heaped form reaches 2.5 Å deeper than the flat one, into the surface or a hollow of it, and so isn't a mound on top. Its own record lists doubts.", "r²SCAN+rVV10": -0.07, "rev-vdW-DF2": -0.11}, {"member": "α-cristobalite SiO₂(101) with 4.9 F per nm²", "note": "Its own record lists doubts.", "r²SCAN+rVV10": 0.1, "PBEsol": 0.04, "rev-vdW-DF2": 0.03}, {"member": "α-cristobalite SiO₂(101) with 4.9 single silanols per nm²", "note": "Its flat form's atoms differ in height by 1.4 Å, so that form isn't a level layer. Its own record lists doubts.", "r²SCAN+rVV10": 0.08, "PBEsol": -0.01, "rev-vdW-DF2": 0.07}, {"member": "β-Si₃N₄(10-10) with 4.5 NH₂ and 4.5 NH per nm²", "note": "Its own record lists doubts.", "r²SCAN+rVV10": 0.08, "PBEsol": -0.04, "rev-vdW-DF2": 0.16}, {"member": "θ-TaN(0001), with a full layer of NH in the places of the next N", "note": "Its own record lists doubts.", "PBEsol": 0.21, "RPBE": -0.17}]}, {"quantity": "binding per atom, against lone adatoms, in eV", "methods_and_checks": ["Slab DFT in our DFT code, on the lowest flat and heaped clusters that a search with learned potentials and DFT found. Each semilocal method relaxed those, and any hybrid's or VASP's values are single points. A positive binding is a gain. One that breaks or much stretches a bond of the slab counts as reacted, and is used only where no other was found, or where most clusters react. A cluster is heaped if an atom sits on top of others, or stands over 1.2 Å above one and clearly further from the slab, so an upright one counts. Any other is called flat, and can be tilted, puckered or even three-dimensional. Either may be a saddle. This method missed our own marks against measurements. In r²SCAN+rVV10, dimers' binding on metals had a median error of 47% (0.09 eV; always guessing the measured median gives 34%), too strong in 6 of 14, with the right sign in 10 of 11 changes over 0.1 eV. Lone atoms' binding, nearly all on metals, had a median error of 26% (0.53 eV; always guessing the measured median gives 15%), too strong in 21 of 26, with the right sign in 48 of 62 changes over 0.1 eV. Whether the flat cluster of six is the lower gave the observed wetting in 50 of 59 pairs, and wrongly said 'wets' in 9 and 'does not wet' in 0, while guessing that metals alone are wetted gets 50. No nitride, silica or passivated face was among these. The search can miss a form's lowest cluster, and the slab, its mesh or a sheet's cell can be too small. A search of twice the effort from another seed, on 25 random pairs whose surface mostly stays intact, ended over 0.1 eV lower for 8 of 129 structures and as much higher for 1 (by at most 1.2 eV, or 11% of that one's binding against free atoms). It found 6 forms that the first hadn't, and missed 3. With a denser mesh (and a metal one layer thicker) or a wider sheet, the binding per atom of 12 clusters of four against free atoms moved by at most 0.09 eV (2%). Heaped less flat moved by at most 0.11 eV (10% of its mean size), but for one case whose new search missed the lowest heap, by 2.0 eV."], "members": [{"member": "4H-SiC(0001), with one H on each top Si atom", "note": "Its own record lists doubts.", "r²SCAN+rVV10": 1.48, "PBEsol": 1.6, "rev-vdW-DF2": 1.51}, {"member": "Ag(111)", "note": "Its own record lists doubts.", "r²SCAN+rVV10": 0.57, "RPBE": 0.53, "PBEsol": 0.51}, {"member": "Co(0001)", "RPBE": 0.17, "r²SCAN+rVV10": 0.08}, {"member": "Cu(100)", "note": "Its own record lists doubts.", "r²SCAN+rVV10": 0.12, "RPBE": 0.12, "PBEsol": 0.13}, {"member": "Cu(111)", "note": "Its own record lists doubts.", "r²SCAN+rVV10": 0.28, "RPBE": 0.26, "PBEsol": 0.3}, {"member": "Ir(111)", "note": "Its own record lists doubts.", "r²SCAN+rVV10": 0.05, "RPBE": 0.02, "PBEsol": 0.06}, {"member": "Mo(110)", "note": "Its own record lists doubts.", "r²SCAN+rVV10": 0.12, "RPBE": 0.09, "PBEsol": 0.13}, {"member": "Mo(110), with half a layer of O in threefold hollows (2×1)", "note": "Its own record lists doubts.", "r²SCAN+rVV10": -0.03, "RPBE": -0.06, "PBEsol": 0.0}, {"member": "Pt(111)", "note": "Its own record lists doubts.", "r²SCAN+rVV10": -0.19, "RPBE": -0.19, "PBEsol": -0.18}, {"member": "Rh(111)", "note": "Its own record lists doubts.", "PBEsol": 0.07, "r²SCAN+rVV10": 0.07, "RPBE": 0.04}, {"member": "Ru(0001)", "note": "Its own record lists doubts.", "r²SCAN+rVV10": 0.14, "RPBE": 0.12, "PBEsol": 0.17}, {"member": "Ru(0001), with a full layer of H in fcc hollows", "note": "The lone adatom has pushed an H beneath the metal's top layer. So a binding against lone adatoms counts that gain for every one of them, and doesn't say how atoms bind when they meet on the intact surface. Its own record lists doubts.", "r²SCAN+rVV10": 0.04, "RPBE": 0.0, "PBEsol": 0.07}, {"member": "Ru(0001), with a quarter layer of O in hcp hollows (2×2)", "note": "Its own record lists doubts.", "r²SCAN+rVV10": 0.11, "RPBE": 0.01, "PBEsol": 0.13}, {"member": "Si(100)-(2×1), with one H on each dimer atom", "note": "A reacted structure lies 1.1 eV lower in r²SCAN+rVV10. Its own record lists doubts.", "r²SCAN+rVV10": 1.1, "PBEsol": 0.76, "rev-vdW-DF2": 1.04}, {"member": "Si(111), with one CH₃ on each top Si atom", "note": "A cluster on top may be only metastable, and bindings can't be compared between metals here. Its own record lists doubts.", "r²SCAN+rVV10": 1.58, "PBEsol": 1.73, "rev-vdW-DF2": 1.62}, {"member": "Si(111), with one H on each top Si atom", "note": "A reacted structure lies 1.0 eV lower in r²SCAN+rVV10. In PBEsol its lone adatom is another, from a wider search. Its own record lists doubts.", "r²SCAN+rVV10": 1.27, "PBEsol": 1.21, "rev-vdW-DF2": 1.34}, {"member": "Ta(110)", "note": "Its own record lists doubts.", "RPBE": 0.2, "PBEsol": 0.28}, {"member": "Ti(0001)", "note": "Its own record lists doubts.", "PBEsol": 0.14, "r²SCAN+rVV10": 0.1, "RPBE": 0.02}, {"member": "TiN(111), with a full layer of F in the places of the next N", "note": "Its own record lists doubts.", "r²SCAN+rVV10": 1.63, "RPBE": 1.61, "PBEsol": 1.79}, {"member": "TiN(111), with a full layer of NH in the places of the next N", "note": "Its own record lists doubts.", "r²SCAN+rVV10": -0.22, "RPBE": 0.1, "PBEsol": -0.52}, {"member": "TiN(111), with a full layer of O in the places of the next N", "note": "Its own record lists doubts.", "r²SCAN+rVV10": -0.28, "RPBE": -0.32, "PBEsol": -0.35}, {"member": "W(110)", "note": "Its own record lists doubts.", "r²SCAN+rVV10": 0.14, "RPBE": 0.12, "PBEsol": 0.16}, {"member": "W(110), with half a layer of O in threefold hollows (2×1)", "note": "Its own record lists doubts.", "r²SCAN+rVV10": 0.0, "RPBE": -0.03, "PBEsol": 0.01}, {"member": "a free monolayer of MoS₂, with one top S in 16 missing", "note": "The lone adatom sits in the cell's one vacancy, so a binding against lone adatoms or smaller clusters sets one cluster on one vacancy against parts that each have their own. It's far weaker than the binding of an atom that arrives over the perfect sheet, and a negative value doesn't mean that the atoms repel. Its flat form's atoms differ in height by 1.8 Å, so that form isn't a level layer. Its own record lists doubts.", "r²SCAN+rVV10": -0.52, "PBEsol": -0.43, "rev-vdW-DF2": -0.45}, {"member": "bare AlN(10-10)", "note": "Its own record lists doubts.", "r²SCAN+rVV10": 0.51, "PBEsol": 0.47, "rev-vdW-DF2": 0.45}, {"member": "bare C54-TiSi₂(001)", "note": "Its own record lists doubts.", "r²SCAN+rVV10": -0.15, "RPBE": -0.11, "PBEsol": -0.08}, {"member": "bare CoSi₂(111), ending in a Si–Co–Si trilayer", "r²SCAN+rVV10": -0.53, "RPBE": -0.56}, {"member": "bare GaAs(110)", "note": "Its flat form's atoms differ in height by 1.2 Å, so that form isn't a level layer. Its own record lists doubts.", "r²SCAN+rVV10": 0.29, "rev-vdW-DF2": 0.23}, {"member": "bare GaN(10-10)", "note": "Its own record lists doubts.", "r²SCAN+rVV10": 0.56, "PBEsol": 0.58, "rev-vdW-DF2": 0.45}, {"member": "bare Ge(100), with buckled dimers (p(2×2))", "note": "Its flat form's atoms differ in height by 0.8 Å, so that form isn't a level layer. Its own record lists doubts.", "rev-vdW-DF2": 0.31}, {"member": "bare MgO(100)", "note": "Its own record lists doubts.", "r²SCAN+rVV10": 0.95, "PBEsol": 1.18, "rev-vdW-DF2": 1.07}, {"member": "bare NiAl(110)", "r²SCAN+rVV10": 0.16, "RPBE": 0.13}, {"member": "bare NiSi(010), in the setting Pnma, whose b is the shortest axis", "note": "The surface reacts, and a lower structure may well have been missed.", "r²SCAN+rVV10": -0.14, "RPBE": -0.12}, {"member": "bare RuAl(110)", "note": "Its own record lists doubts.", "PBEsol": -0.09, "r²SCAN+rVV10": -0.09, "RPBE": -0.08}, {"member": "bare RuO₂(110)", "note": "Its own record lists doubts.", "PBEsol": -0.04, "r²SCAN+rVV10": -0.25, "RPBE": -0.26}, {"member": "bare Si(100), with buckled dimers (p(2×2))", "note": "In rev-vdW-DF2 its lone adatom is another, from a wider search. Its own record lists doubts.", "r²SCAN+rVV10": 0.35, "PBEsol": 0.32, "rev-vdW-DF2": 0.32}, {"member": "bare TaC(100)", "note": "Its own record lists doubts.", "r²SCAN+rVV10": 0.02, "RPBE": 0.06, "PBEsol": 0.08}, {"member": "bare TiC(100)", "note": "Its own record lists doubts.", "r²SCAN+rVV10": 0.86, "RPBE": 0.77, "PBEsol": 0.82}, {"member": "bare TiN(100)", "note": "Its own record lists doubts.", "r²SCAN+rVV10": 0.19, "RPBE": 0.34, "PBEsol": 0.26}, {"member": "bare TiN(111), ending in Ti", "note": "Its heaped form is an upright chain, and not a compact mound. Its own record lists doubts.", "PBEsol": 0.21, "r²SCAN+rVV10": 0.15, "RPBE": 0.11}, {"member": "bare WC(0001), ending in W", "note": "Its own record lists doubts.", "r²SCAN+rVV10": 0.44, "RPBE": 0.4, "PBEsol": 0.48}, {"member": "bare ZrN(100)", "note": "Its own record lists doubts.", "r²SCAN+rVV10": -0.18, "RPBE": -0.08, "PBEsol": 0.0}, {"member": "bare cubic TaN(100), distorted", "note": "Its own record lists doubts.", "PBEsol": 0.03, "r²SCAN+rVV10": -0.08, "RPBE": 0.01}, {"member": "bare tetragonal W₂N(001), of the β-Mo₂N type", "note": "Its heaped form is an upright chain, and not a compact mound. Its own record lists doubts.", "PBEsol": -0.33, "r²SCAN+rVV10": -0.35, "RPBE": -0.27}, {"member": "bare wurtzite ZnO(10-10)", "note": "Its own record lists doubts.", "r²SCAN+rVV10": 0.81, "PBEsol": 0.78, "rev-vdW-DF2": 0.64}, {"member": "bare α-Al₂O₃(0001)", "note": "Its own record lists doubts.", "r²SCAN+rVV10": 0.97, "PBEsol": 0.97, "rev-vdW-DF2": 0.87}, {"member": "bare β-Mo₂N(001)", "note": "Its own record lists doubts.", "PBEsol": -0.17, "r²SCAN+rVV10": -0.17, "RPBE": -0.12}, {"member": "bare β-Si₃N₄(0001)", "note": "Its own record lists doubts.", "r²SCAN+rVV10": 0.41, "PBEsol": 0.39, "rev-vdW-DF2": 0.32}, {"member": "bare θ-TaN(0001), ending in Ta", "note": "Its heaped form is an upright chain, and not a compact mound. Its own record lists doubts.", "PBEsol": 0.25, "r²SCAN+rVV10": 0.18, "RPBE": 0.16}, {"member": "graphene", "note": "Its own record lists doubts.", "r²SCAN+rVV10": 1.58, "PBEsol": 1.65, "rev-vdW-DF2": 1.55}, {"member": "hydroxylated α-Al₂O₃(0001), with 15.3 bridging OH per nm²", "note": "Its flat form's atoms differ in height by 1.0 Å, so that form isn't a level layer. Its own record lists doubts.", "r²SCAN+rVV10": 0.85, "PBEsol": 1.07, "rev-vdW-DF2": 0.95}, {"member": "monolayer 1T-HfS₂", "note": "Its own record lists doubts.", "r²SCAN+rVV10": 0.34, "PBEsol": 0.02, "rev-vdW-DF2": 0.15}, {"member": "monolayer 1T-PtSe₂", "note": "Its own record lists doubts.", "r²SCAN+rVV10": 0.87, "PBEsol": 0.69, "rev-vdW-DF2": 0.67}, {"member": "monolayer 1T-SnS₂", "note": "Its own record lists doubts.", "r²SCAN+rVV10": 0.28, "PBEsol": 0.01, "rev-vdW-DF2": -0.02}, {"member": "monolayer MoSe₂", "note": "Its own record lists doubts.", "r²SCAN+rVV10": 1.15, "PBEsol": 1.3, "rev-vdW-DF2": 1.17}, {"member": "monolayer MoS₂", "note": "Its own record lists doubts.", "r²SCAN+rVV10": 1.12, "PBEsol": 1.27, "rev-vdW-DF2": 1.13}, {"member": "monolayer MoTe₂", "note": "In PBEsol its lone adatom is another, from a wider search. Its own record lists doubts.", "r²SCAN+rVV10": 1.15, "PBEsol": 1.26, "rev-vdW-DF2": 1.18}, {"member": "monolayer WSe₂", "note": "Its own record lists doubts.", "r²SCAN+rVV10": 1.19, "PBEsol": 1.35, "rev-vdW-DF2": 1.21}, {"member": "monolayer WS₂", "note": "Its own record lists doubts.", "r²SCAN+rVV10": 1.18, "PBEsol": 1.34, "rev-vdW-DF2": 1.2}, {"member": "monolayer h-BN", "note": "Its own record lists doubts.", "r²SCAN+rVV10": 1.49, "PBEsol": 1.61, "rev-vdW-DF2": 1.52}, {"member": "α-cristobalite SiO₂(101) with 2.4 OSiMe₃ and 2.4 OH per nm²", "note": "In r²SCAN+rVV10 the lone adatom has sunk into the surface, while 2 of the 3 atoms of the cluster that the energies use lie over 1.5 Å higher. So its bindings against lone adatoms include the cost of bringing those up, and don't say how atoms bind when they meet on top of the surface. Its flat form's atoms differ in height by 1.6 Å, so that form isn't a level layer. Its heaped form reaches 2.5 Å deeper than the flat one, into the surface or a hollow of it, and so isn't a mound on top. Its own record lists doubts.", "r²SCAN+rVV10": 1.31, "PBEsol": 1.55, "rev-vdW-DF2": 1.41}, {"member": "α-cristobalite SiO₂(101) with 4.9 F per nm²", "note": "Its own record lists doubts.", "r²SCAN+rVV10": 1.71, "PBEsol": 1.92, "rev-vdW-DF2": 1.73}, {"member": "α-cristobalite SiO₂(101) with 4.9 single silanols per nm²", "note": "Its flat form's atoms differ in height by 1.4 Å, so that form isn't a level layer. Its own record lists doubts.", "r²SCAN+rVV10": 1.26, "PBEsol": 1.42, "rev-vdW-DF2": 1.37}, {"member": "β-Si₃N₄(10-10) with 4.5 NH₂ and 4.5 NH per nm²", "note": "Its own record lists doubts.", "r²SCAN+rVV10": 0.82, "PBEsol": 1.05, "rev-vdW-DF2": 0.92}, {"member": "θ-TaN(0001), with a full layer of NH in the places of the next N", "note": "Its own record lists doubts.", "PBEsol": -0.42, "r²SCAN+rVV10": -0.55, "RPBE": -0.31}]}]}